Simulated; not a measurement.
{"material": "I-42d ZnGeP₂(100) on I4/mmm Ba₄Sb₂O(001)", "family": "junctions of semiconductors and insulators", "design": {"substrate": "Ba4Sb2O", "film": "ZnGeP2", "fit": 1}, "method": "One abrupt interface between two stoichiometric slabs in vacuum, at 0 K, with the film strained to the substrate. Indices are on the axes of each space group's standard setting. Each crystal was relaxed beforehand in r²SCAN+rVV10 in VASP. The learned potential PET-MAD ranked its faces and endings, and with D3 chose the arrangement, and but for magnetic metals and some other magnets set the film's thinning and inner displacements and each slab's far face, which DFT holds as they are. r²SCAN+rVV10 in our DFT code (PAW, 480 eV, dipole correction) relaxed up to 6 Å on each side of the interface, and the same atoms of each slab alone, for up to three pairs of endings. The values are those of the pair with the highest work of separation less the cost of its two cuts, which is the potential's less what the bare slabs gain in DFT. Band edges are those of the unstrained bulk crystals in HSE06, plus any spin–orbit shift from r²SCAN in VASP, lined up by the atoms' potentials in each slab's middle, and followed to the interface along any field there.", "check_against_measurements": {"summary": "The valence offsets were compared with published measurements on 103 pairs, whatever face was measured, and the conduction offsets on 40, many of them derived from measured gaps. They were 0.91 and 0.93 eV off (root mean square). Half of the valence offsets were within 0.38 eV, but 19 missed by over 1 eV, and the worst by 3.9 eV. Sorted afterwards, those with a face that is said to be made neutral by a partly filled plane, or with a warning of a field, did no better than predicting no change, and those with a gap of over 6 eV were about 1.2 eV off. The work and the dipole are unchecked. About a fifth of the library was added after this comparison: most of its magnets, ordered alloys and semimetals, every crystal of over 24 atoms, and those with Pr, Nd or a noble gas.", "properties": {"valence offset": {"bar": "missed, with a mean error in a change of 0.92 eV, against a bar of 0.35 and 1.76 for predicting no change", "least_change_taken_as_resolved": "0.95 eV"}, "conduction offset": {"bar": "missed, with a mean error in a change of 0.70 eV, against a bar of 0.35 and 1.42 for predicting no change", "least_change_taken_as_resolved": "0.95 eV"}}}, "warnings": ["Nothing tests how far the two crystals would react in time, or whether this interface could be grown. Other faces, endings or oxygen contents can give very different values."], "caution": "Some of these results are doubtful; see the notes after them.", "substrate": {"formula": "Ba4Sb2O", "space_group": "I4/mmm", "lattice_lengths_A": [5.251, 5.251, 18.231], "face": "(001)", "cells_in_the_ending": 1, "outer_planes_before_relaxing": "Ba, Sb at 0.6 Å", "on_the_relaxed_bare_face": "each element's outermost atom lies at a depth of 0.0 Å for Ba, 0.5 Å for Sb and 2.6 Å for O", "hse06_gap_eV": 0.96, "r2scan_rvv10_gap_without_spin_orbit_coupling_eV": 0.91, "spin_orbit_coupling_included": true, "bare_ionisation_energy_eV": 3.44, "bare_electron_affinity_eV": 2.49}, "film": {"formula": "ZnGeP2", "space_group": "I-42d", "lattice_lengths_A": [5.432, 5.432, 10.681], "face": "(100)", "cells_in_the_ending": 1, "outer_planes_before_relaxing": "ZnGe, P₄ at 1.4 Å, Zn₂Ge₂ at 2.7 Å (the cut goes through a plane of Zn₂Ge₂, and leaves it partly filled, with ZnGe)", "on_the_relaxed_bare_face": "each element's outermost atom lies at a depth of 0.0 Å for Ge, 1.2 Å for Zn and 1.5 Å for P", "note": "The lattice lengths are the unstrained crystal's, and the bare levels the strained film's.", "hse06_gap_eV": 1.87, "r2scan_rvv10_gap_without_spin_orbit_coupling_eV": 1.39, "spin_orbit_coupling_included": true, "bare_ionisation_energy_eV": 4.82, "bare_electron_affinity_eV": 2.95}, "fit": "1 cell of ZnGeP₂(100) on 2 of Ba₄Sb₂O(001), with [010] along [010], in 55.2 Å² and 114 atoms; the film is strained by −1.7% and −3.3% in the plane and +2.5% along its normal", "values": {"valence_offset_eV": -0.35, "conduction_offset_eV": 0.56, "work_of_separation_J_per_m2": 1.22, "shortest_distance_across_A": 2.58, "interface_dipole_eV": 1.02, "alignment": "straddling (type I), with the lower conduction edge in Ba₄Sb₂O and the higher valence edge in Ba₄Sb₂O"}, "standard_errors": {}, "definitions": {"valence_offset_eV": "The film's valence edge less the substrate's.", "conduction_offset_eV": "The film's conduction edge less the substrate's.", "work_of_separation_J_per_m2": "The energy to part the interface into two relaxed slabs, with the film still strained.", "shortest_distance_across_A": "The shortest distance between an atom of the substrate and one of the film.", "interface_dipole_eV": "How far joining raises the film's levels against the substrate's, from where a common vacuum level puts them."}, "search": ["the learned potential PET-MAD, with D3's dispersion, relaxed 32 placings of 2 pairs of endings, and has a work of separation of 1.30 J/m² for this one", "Ba₄Sb₂O ends, before relaxing and in one cell of its face, in Ba, Sb at 0.6 Å", "ZnGeP₂ ends, before relaxing and in one cell of its face, in ZnGe, P₄ at 1.4 Å, Zn₂Ge₂ at 2.7 Å (the cut goes through a plane of Zn₂Ge₂, and leaves it partly filled, with ZnGe)"], "other_endings": ["in the same DFT with ZnGeP₂ ending in P₂, Zn₂Ge₂ at 1.4 Å, P₄ at 2.7 Å (the cut goes through a plane of P₄, and leaves it partly filled, with P₂), which ranks 0.37 J/m² behind: valence offset −0.12 eV, conduction offset +0.79 eV, dipole +1.99 eV and work of separation 0.73 J/m², with a bare ionisation energy of 5.56 eV for ZnGeP₂ and P–Sb nearest across (its joined cell's furthest atom, of Zn, moved 1.99 Å; less sure, for a rearranged joined cell and the start of a reaction or of mixing)"], "bonding": "shortest distance across 2.58 Å (Ge–Sb, the film's atom first); contacts within 1.17 times their covalent radii and 0.7 Å of both atoms' shortest: Ge–Sb 1.8 per nm² at 2.58 Å, Zn–Sb 1.8 per nm² at 2.64 Å, P–Ba 9.1 per nm² at 3.04–3.71 Å", "structure": {"cell_A": [[5.251, 0.0, 0.0], [0.0, 10.503, 0.0], [0.0, 0.0, 64.8]], "symbols": "Ba Sb Ba Ba O Sb Ba Ba Sb Ba Ba O Sb Ba Ba Sb Ba Ba O Sb Ba Ba Sb Ba Ba O Sb Ba Ba Sb Ba Ba O Sb Ba Ba Sb Ba Ba O Sb Ba Zn Ge P P P P Zn Zn Ge Ge P P P P Zn Zn Ge Ge P P P P Zn Zn Ge Ge P P P P Zn Zn Ge Ge P P P P Zn Zn Ge Ge P P P P Zn Zn Ge Ge P P P P Zn Zn Ge Ge P P P P Zn Zn Ge Ge P P P P Zn Ge", "substrate_atoms": 42, "positions_from_the_learned_potential_A": [[5.25, 5.25, 6.74], [2.63, 2.63, 7.31], [2.62, 10.5, 9.73], [0.0, 2.63, 9.73], [0.01, 0.0, 9.38], [2.63, 2.63, 12.36], [0.0, 0.0, 12.96], [2.63, 2.63, 15.86], [5.25, 5.25, 16.46], [0.0, 2.63, 18.97], [2.63, 0.0, 18.97], [2.63, 2.63, 18.97], [0.0, 0.0, 21.48], [2.63, 2.63, 22.08], [5.25, 5.25, 24.98], [2.63, 2.63, 25.58], [2.62, 0.02, 28.02], [5.25, 2.63, 28.0], [5.25, 10.5, 27.71], [2.57, 2.6, 30.48], [5.2, 0.2, 31.58], [5.25, 0.0, 6.74], [2.63, 7.88, 7.31], [2.62, 5.25, 9.73], [0.0, 7.88, 9.73], [0.01, 5.25, 9.38], [2.63, 7.88, 12.36], [0.0, 5.25, 12.96], [2.63, 7.88, 15.86], [5.25, 10.5, 16.46], [0.0, 7.88, 18.97], [2.63, 5.25, 18.97], [2.63, 7.88, 18.97], [0.0, 5.25, 21.48], [2.63, 7.88, 22.08], [5.25, 10.5, 24.98], [2.63, 7.88, 25.58], [2.63, 5.23, 28.01], [0.0, 7.87, 28.02], [0.01, 5.26, 27.68], [2.61, 7.8, 30.53], [0.05, 5.06, 31.67], [3.4, 0.75, 56.7], [2.98, 6.6, 58.06], [2.68, 5.32, 56.19], [5.01, 2.23, 56.48], [4.27, 6.9, 56.11], [1.84, 9.69, 56.3], [0.85, 6.0, 54.86], [3.55, 3.35, 54.99], [0.71, 0.77, 54.95], [3.3, 8.62, 54.81], [4.68, 9.95, 53.53], [2.02, 7.35, 53.38], [2.09, 2.1, 53.57], [4.75, 4.68, 53.45], [3.37, 0.78, 52.13], [0.71, 8.7, 52.06], [3.4, 6.0, 52.1], [0.8, 3.35, 52.11], [2.08, 4.7, 50.74], [4.72, 2.07, 50.71], [4.7, 7.32, 50.71], [2.08, 9.95, 50.68], [0.77, 6.0, 49.32], [3.39, 3.4, 49.32], [0.77, 0.77, 49.32], [3.39, 8.63, 49.32], [4.7, 9.95, 47.96], [2.09, 7.32, 47.93], [2.07, 2.07, 47.93], [4.71, 4.7, 47.89], [3.39, 0.75, 46.53], [0.77, 8.65, 46.53], [3.39, 6.02, 46.53], [0.77, 3.38, 46.53], [2.08, 4.7, 45.18], [4.72, 2.07, 45.14], [4.7, 7.32, 45.14], [2.08, 9.95, 45.11], [0.77, 6.0, 43.75], [3.39, 3.4, 43.75], [0.77, 0.77, 43.75], [3.39, 8.63, 43.75], [4.7, 9.95, 42.39], [2.09, 7.32, 42.36], [2.07, 2.07, 42.36], [4.71, 4.7, 42.33], [3.39, 0.75, 40.97], [0.77, 8.65, 40.97], [3.39, 6.02, 40.97], [0.77, 3.38, 40.97], [2.08, 4.7, 39.61], [4.72, 2.07, 39.58], [4.7, 7.32, 39.58], [2.08, 9.95, 39.54], [0.79, 6.03, 38.2], [3.36, 3.36, 38.21], [0.77, 0.76, 38.17], [3.4, 8.64, 38.17], [4.71, 9.95, 36.79], [2.08, 7.34, 36.79], [2.08, 2.06, 36.78], [4.69, 4.69, 36.88], [3.42, 0.77, 35.32], [0.8, 8.67, 35.33], [3.44, 5.99, 35.48], [0.71, 3.4, 35.48], [1.97, 4.81, 34.14], [4.89, 2.08, 33.97], [4.75, 7.17, 33.97], [2.01, 10.1, 33.83], [3.0, 3.02, 33.04], [3.0, 8.29, 33.01]], "relaxed_positions_A": [[5.25, 5.25, 6.74], [2.63, 2.63, 7.31], [2.62, 10.5, 9.73], [0.0, 2.63, 9.73], [0.01, 0.0, 9.38], [2.63, 2.63, 12.36], [0.0, 0.0, 12.96], [2.63, 2.63, 15.86], [5.25, 5.25, 16.46], [0.0, 2.63, 18.97], [2.63, 0.0, 18.97], [2.63, 2.63, 18.97], [0.0, 0.0, 21.48], [2.63, 2.63, 22.08], [5.25, 5.25, 24.98], [2.63, 2.63, 25.58], [2.61, 0.01, 28.01], [5.24, 2.62, 28.0], [5.24, 10.49, 27.68], [2.56, 2.59, 30.48], [5.18, 0.19, 31.62], [5.25, 0.0, 6.74], [2.63, 7.88, 7.31], [2.62, 5.25, 9.73], [0.0, 7.88, 9.73], [0.01, 5.25, 9.38], [2.63, 7.88, 12.36], [0.0, 5.25, 12.96], [2.63, 7.88, 15.86], [5.25, 10.5, 16.46], [0.0, 7.88, 18.97], [2.63, 5.25, 18.97], [2.63, 7.88, 18.97], [0.0, 5.25, 21.48], [2.63, 7.88, 22.08], [5.25, 10.5, 24.98], [2.63, 7.88, 25.58], [2.63, 5.21, 28.0], [-0.01, 7.86, 28.02], [0.0, 5.26, 27.65], [2.57, 7.75, 30.54], [0.05, 5.04, 31.69], [3.42, 0.77, 56.69], [3.0, 6.62, 58.05], [2.7, 5.34, 56.19], [5.03, 2.26, 56.47], [4.3, 6.92, 56.11], [1.87, 9.71, 56.3], [0.87, 6.03, 54.86], [3.57, 3.37, 54.98], [0.73, 0.79, 54.94], [3.32, 8.64, 54.81], [4.7, 9.98, 53.52], [2.05, 7.37, 53.37], [2.11, 2.12, 53.57], [4.77, 4.7, 53.45], [3.39, 0.8, 52.12], [0.73, 8.72, 52.06], [3.42, 6.02, 52.1], [0.82, 3.38, 52.11], [2.1, 4.72, 50.74], [4.74, 2.09, 50.7], [4.72, 7.34, 50.7], [2.1, 9.97, 50.67], [0.79, 6.02, 49.31], [3.41, 3.42, 49.31], [0.79, 0.79, 49.31], [3.42, 8.65, 49.31], [4.73, 9.97, 47.95], [2.11, 7.35, 47.92], [2.09, 2.09, 47.92], [4.73, 4.72, 47.89], [3.42, 0.77, 46.53], [0.79, 8.67, 46.53], [3.41, 6.04, 46.53], [0.79, 3.4, 46.53], [2.1, 4.72, 45.17], [4.74, 2.09, 45.14], [4.72, 7.34, 45.14], [2.1, 9.97, 45.1], [0.79, 6.02, 43.75], [3.41, 3.42, 43.75], [0.79, 0.79, 43.75], [3.42, 8.65, 43.75], [4.73, 9.97, 42.39], [2.11, 7.35, 42.36], [2.09, 2.09, 42.36], [4.73, 4.72, 42.32], [3.42, 0.77, 40.96], [0.79, 8.67, 40.96], [3.41, 6.04, 40.96], [0.79, 3.4, 40.96], [2.1, 4.72, 39.61], [4.74, 2.09, 39.57], [4.72, 7.34, 39.57], [2.1, 9.97, 39.54], [0.81, 6.05, 38.2], [3.37, 3.37, 38.21], [0.79, 0.78, 38.17], [3.42, 8.66, 38.17], [4.74, 9.98, 36.78], [2.1, 7.36, 36.78], [2.1, 2.08, 36.77], [4.71, 4.71, 36.89], [3.44, 0.78, 35.33], [0.82, 8.68, 35.33], [3.45, 6.0, 35.49], [0.72, 3.42, 35.49], [1.99, 4.82, 34.14], [4.89, 2.12, 33.95], [4.75, 7.19, 33.97], [2.06, 10.12, 33.8], [2.98, 3.02, 33.05], [2.98, 8.27, 33.03]], "largest_force_eV_per_A": 0.063}, "notes_on_the_results": {"known_limit": "Our DFT code often warns that a k-mesh, which is shifted off Γ, lacks the crystal's symmetry. For 107 bulk crystals with that warning, the HSE06 gaps were within 0.1 eV of VASP's. Its effect on the slabs is untested. ", "warnings": ["ZnGeP₂'s bare levels, and so the dipole, are those of its partly filled plane, and may be far from a real surface's. So may the line-up, where the crystals hardly bond.", "The crystals have begun to react or mix, and the values include that. These atoms have lost at least half of their shortest bonds to their own crystal, and are bonded to the other: 1 Ba of Ba₄Sb₂O (from O to P)."]}, "run_times": ["structure search with the learned potential PET-MAD and D3 (114 atoms): 299 s on 16 vCPUs (AMD EPYC).", "r²SCAN+rVV10 potentials and edges of a bulk crystal in our DFT code, 2 runs (7 to 8 atoms): 5 to 7 s each on 16 vCPUs (AMD EPYC).", "HSE06 band edges of a bulk crystal in our DFT code, 2 runs (7 to 8 atoms): 7 to 21 s each on 16 vCPUs (AMD EPYC).", "r²SCAN+rVV10 relaxation of a slab in our DFT code, 5 runs (42 to 114 atoms): 63 to 237 s each on 16 vCPUs (AMD EPYC, Intel Xeon).", "r²SCAN+rVV10 single point of a slab in our DFT code, 5 runs (42 to 114 atoms): 26 to 173 s each on 16 vCPUs (AMD EPYC)."]}